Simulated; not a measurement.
{"property": "local vibrational modes of a defect", "host": "bixbyite In₂O₃", "formula": "In2O3", "defect": "Mo on a site of In paired with N on a site of O", "symbol": "Mo_In–N_O", "charge": "+2", "space_group_of_the_host": "Ia-3", "series": ["Local modes of N on a site of O paired with another defect, in bixbyite In₂O₃", "Local modes of Mo_In–N_O in bixbyite In₂O₃, by charge", "Local modes of Mo_In–N_O(+2) across hosts"], "method": "Every value is calculated by DFT, and not measured, in the plane-wave PAW program VASP 6.6.1, and is in the meta-GGA r²SCAN unless it's under another method's name. The cell has 80 sites, on the lattice of r²SCAN in our DFT code, with one mean-value k-point, a cutoff of 500 eV and the PAW files In_d, Mo_sv_GW, N_GW_new and O_GW_new. Its charge has a uniform background, and its forces no correction for that. Each run began with a rough one in PBEsol, from neutral atoms, whose mismatch in charge can set off a BRMIX warning there. The form and spin that it starts from were the lowest at this charge in HSE06, in a search of many sites, shapes and spins in our DFT code, on an earlier build, in which this charge is stable for some Fermi levels. That leaves out states whose carrier spreads into the host's bands. Such a search misses a lower form in about 4% of cases. r²SCAN relaxed that start, and moved the light atom (N#1) by ±0.02 Å along three axes. The other force constants began as the perfect supercell's in r²SCAN, with guessed springs for new bonds. Those that a local mode needs were then calculated, by further moves along it, until at least 95% of it lay along calculated moves. That analysis is by our own code. To compare methods, the screened hybrid HSE06 and the GGAs PBEsol and RPBE were each set to relax the defect in that cell, and to move it there along the highest of those modes, up to three (only the highest of a degenerate set), allowing for a small change in their shape. All keep that one lattice. Each method's own would change its values. There is no dispersion term, spin–orbit coupling, temperature or zero-point expansion of the lattice.", "lab_check": "For modes of heavier atoms, r²SCAN passed a check against 45 measured lines in semiconductors, with none in an oxide. It found no mode for one. Its harmonic values of the rest were 2.0% off on average and 9% at worst, and its changes between defects in one host were 8% off, with the right sign in 269 of the 270 that were over 3%. HSE06 was about 2% off, and PBEsol and RPBE 3 to 4% too low. Over both H and heavier atoms, 45 isotope shifts were 4.6% off. Most of the measured lines were read in abstracts, reviews and tables, and no mode in a gap of the host's bands was among them.", "known_error": "In 95 defects in oxides, nitrides and other crystals with wide gaps, a cell of about twice this size changed local modes by 0.5% on average and 2.6% at most, but for one that relaxed otherwise. A 2×2×2 k-mesh changed those of about 120 defects by 0.2% on average and 3% at most. Harder PAW files at 950 eV changed 115 defects' modes by 0.5% on average and 7% at most. Moving every atom changed three defects' by at most 0.2%. A mode near a band's edge can count as local in one cell and not in another, and one can be missed if it's weakly localised, above all in a gap, or if it lies mostly on a displaced neighbour. Under 1,000 cm⁻¹ HSE06's values, which come from its forces, are now and then rough. ", "definitions": "A local mode here lies outside the perfect crystal's phonon bands (over 1% above their top, or in a gap and 2.5% clear of them), and has at least 30% of its kinetic energy on the light atoms and their neighbours. The defect's other atoms may have modes of their own, which are given apart, and only where they were calculated and lie over 2% above the bands. The point group is that of the atoms within about 3 Å of the defect, to 0.05 Å. Modes that it makes degenerate are given as one, at their mean, since the cell's shape and its k-points can split them, and can lower the point group too. Wavenumbers are harmonic unless they're called anharmonic, and are for each element's commonest isotope. Whether a mode shows in infrared absorption or Raman scattering isn't calculated. A light atom's force constants and own wavenumbers are with every other atom held, along its three principal axes, and aren't lines of a spectrum. Its quartiles are those of the wavenumbers among which its kinetic energy along that axis is shared once all atoms move. Inside the host's bands these are rough, since they rest mostly on the perfect crystal's force constants, and are no sharp lines. A small v is a vacancy.", "notes": ["The perfect host's force constants were calculated with the PAW file In_d_GW in place of In_d."], "structure_in_r²SCAN": {"shape": "One N lies on a 4-fold site of O, with 1 Mo at 1.75 Å, 3 In at 2.36 to 2.45 Å and 7 O at 2.64 to 3.01 Å. One Mo lies on a 6-fold site of In, with 1 N at 1.75 Å and 5 O at 1.90 to 2.34 Å. Those two atoms are 1.75 Å apart.", "point_group": "C1", "atoms_Å": {"N#1": "0.000 0.000 0.000", "Mo#2": "-1.294 -0.800 0.872", "In#3": "1.464 -0.849 -1.644", "In#4": "1.479 1.735 0.612", "In#5": "-1.149 1.394 -1.661", "O#6": "-0.045 -1.755 1.974", "O#7": "-2.663 0.543 -0.251", "O#8": "-1.994 -1.996 -0.434", "O#9": "0.004 2.831 -0.632", "O#10": "2.832 0.503 -0.639", "O#11": "-1.978 0.350 2.248"}, "largest_force_left_eV/Å": 0.009}, "electrons_in_r²SCAN": {"net_spin_μB": 0, "least_gap_within_one_spin_at_the_k_point_eV": 2.57, "energies_of_other_net_spins_above_it_unrelaxed_eV": {"2 μB": 2.55}}, "top_of_the_host's_phonon_bands_in_r²SCAN": "628 cm⁻¹, from the force constants of a perfect cell of 160 sites. Those lack the long-range field of the longest longitudinal optical waves, which may lie higher, or in a gap. Without that field a gap among the optical bands can also close, and a mode in it then isn't listed.", "local_modes": [{"r²SCAN_wavenumber_cm⁻¹": 920, "degeneracy": 1, "lies": "46% above the host's phonon bands", "motion": "It mainly stretches Mo#2–N#1.", "shares_of_its_kinetic_energy": {"N#1": 0.84, "Mo#2": 0.08}, "moves_for_a_longest_of_1": {"N#1": "0.75 0.46 -0.48", "Mo#2": "-0.09 -0.05 0.06", "O#6": "0.09 -0.07 0.08", "O#7": "-0.02 0.04 -0.04", "O#8": "-0.04 -0.08 -0.10", "O#9": "0.01 -0.06 0.00", "O#10": "-0.07 -0.02 0.01", "O#11": "-0.03 0.09 0.08"}, "changes_of_bonds_with_those_moves": {"N#1–Mo#2": 1.12, "N#1–In#3": -0.63, "N#1–In#4": -0.68, "N#1–In#5": -0.23, "N#1–O#6": 0.78, "N#1–O#7": 0.62, "N#1–O#8": 0.86, "N#1–O#9": -0.61, "N#1–O#10": -0.97}, "direction_of_N#1's_move": "13° from a ⟨111⟩ direction", "isotopes_in_r²SCAN": [{"change": "¹⁵N in place of ¹⁴N at N#1", "wavenumber_cm⁻¹": 894, "shift_cm⁻¹": -25.9}], "by_method_cm⁻¹": {"r²SCAN": 920, "HSE06": 963, "PBEsol": 889, "RPBE": 901}, "methods'_range_as_%_of_their_mean": 8.1}, {"r²SCAN_wavenumber_cm⁻¹": 669, "degeneracy": 1, "lies": "7% above the host's phonon bands", "motion": "It's mostly a motion of other atoms, with under a tenth of its kinetic energy on N#1.", "shares_of_its_kinetic_energy": {"O#6": 0.41, "O#11": 0.14, "O#8": 0.12, "Mo#2": 0.04, "O#7": 0.03}, "moves_for_a_longest_of_1": {"N#1": "-0.19 -0.01 0.02", "Mo#2": "0.04 0.08 -0.10", "O#6": "0.56 -0.56 0.61", "O#7": "-0.20 0.15 -0.01", "O#8": "-0.17 -0.40 -0.32", "O#9": "0.03 0.15 0.02", "O#10": "0.14 0.07 -0.04", "O#11": "-0.19 0.36 0.41"}, "changes_of_bonds_with_those_moves": {"N#1–Mo#2": -0.28, "N#1–In#3": 0.11, "N#1–In#4": 0.1, "N#1–O#6": 0.79, "N#1–O#8": 0.3, "N#1–O#9": 0.16, "N#1–O#10": 0.35}, "isotopes_in_r²SCAN": [{"change": "¹⁸O in place of ¹⁶O at O#6", "wavenumber_cm⁻¹": 657, "shift_cm⁻¹": -12.1}], "by_method_cm⁻¹": {"r²SCAN": 669, "HSE06": 682, "PBEsol": 652, "RPBE": 659}, "methods'_range_as_%_of_their_mean": 4.5}, {"r²SCAN_wavenumber_cm⁻¹": 282, "degeneracy": 1, "lies": "in the gap between the host's phonon bands, from 259 to 290 cm⁻¹", "motion": "It's mostly a motion of other atoms, with under a tenth of its kinetic energy on N#1.", "shares_of_its_kinetic_energy": {"O#7": 0.14, "Mo#2": 0.14, "O#11": 0.13, "N#1": 0.05, "O#6": 0.05}, "moves_for_a_longest_of_1": {"N#1": "0.46 -0.38 0.22", "Mo#2": "-0.18 0.27 -0.23", "In#5": "-0.07 -0.01 -0.03", "O#6": "-0.48 -0.33 0.05", "O#7": "0.34 -0.59 0.73", "O#8": "0.20 -0.29 -0.07", "O#9": "-0.09 -0.26 0.07", "O#10": "0.21 -0.03 0.08", "O#11": "0.57 -0.21 0.75"}, "changes_of_bonds_with_those_moves": {"N#1–In#3": -0.28, "N#1–In#5": 0.62, "N#1–O#6": -0.15, "N#1–O#8": 0.16, "N#1–O#9": 0.15, "N#1–O#10": -0.15}, "isotopes_in_r²SCAN": [{"change": "¹⁵N in place of ¹⁴N at N#1", "wavenumber_cm⁻¹": 281, "shift_cm⁻¹": -0.5}], "by_method_cm⁻¹": {"r²SCAN": 282, "HSE06": 280, "PBEsol": 275, "RPBE": 280}, "methods'_range_as_%_of_their_mean": 2.3}, {"r²SCAN_wavenumber_cm⁻¹": 278, "degeneracy": 1, "lies": "in the gap between the host's phonon bands, from 259 to 290 cm⁻¹", "motion": "It's mostly a motion of other atoms, with under a tenth of its kinetic energy on N#1.", "shares_of_its_kinetic_energy": {"O#8": 0.23, "O#11": 0.12, "Mo#2": 0.1, "N#1": 0.04, "O#7": 0.02}, "moves_for_a_longest_of_1": {"N#1": "0.00 0.31 0.33", "Mo#2": "-0.04 -0.19 -0.17", "O#6": "-0.07 0.07 0.08", "O#7": "-0.11 -0.28 -0.02", "O#8": "0.89 -0.28 -0.37", "O#9": "-0.08 0.11 -0.02", "O#10": "0.04 -0.06 -0.03", "O#11": "-0.68 -0.20 -0.13"}, "changes_of_bonds_with_those_moves": {"N#1–In#3": 0.34, "N#1–In#4": -0.28, "N#1–O#8": -0.1, "N#1–O#9": -0.11}, "isotopes_in_r²SCAN": [{"change": "¹⁵N in place of ¹⁴N at N#1", "wavenumber_cm⁻¹": 278, "shift_cm⁻¹": -0.4}]}], "modes_above_the_bands_on_the_defect's_other_atoms": [{"r²SCAN_wavenumber_cm⁻¹": 642, "atom_with_the_largest_share": "O (18%), 2.9 Å from the nearest light atom, with Mo at 1.90 Å, In at 2.30 Å, In at 2.39 Å, In at 2.42 Å, O at 2.63 Å, O at 2.64 Å and N at 2.85 Å"}], "light_atoms_in_r²SCAN": [{"atom": "N#1", "neighbours_Å": {"Mo#2": 1.754, "In#3": 2.36, "In#4": 2.36, "In#5": 2.454, "O#6": 2.642, "O#7": 2.73, "O#8": 2.854, "O#9": 2.901, "O#10": 2.946}, "principal_axes": [{"axis": "-0.75 -0.45 0.48", "force_constant_eV/Å²": 37.5, "own_wavenumber_cm⁻¹": 853, "quartiles_cm⁻¹": [920, 920, 920]}, {"axis": "-0.66 0.55 -0.51", "force_constant_eV/Å²": 7.7, "own_wavenumber_cm⁻¹": 387, "quartiles_cm⁻¹": [270, 350, 480]}, {"axis": "0.03 0.70 0.71", "force_constant_eV/Å²": 5.8, "own_wavenumber_cm⁻¹": 336, "quartiles_cm⁻¹": [250, 320, 370]}]}], "bonds_by_method_Å": {"N#1–Mo#2": {"r²SCAN": 1.754, "HSE06": 1.73, "PBEsol": 1.767, "RPBE": 1.764}}, "host_crystal": {"primitive_cell_Å": ["5.0785 5.0785 5.0785", "5.0785 -5.0785 -5.0785", "-5.0785 5.0785 -5.0785"], "supercell_matrices": {"80 sites": [[1, 0, 1], [0, 1, 1], [-1, -1, 0]]}}, "run_times": ["r²SCAN relaxation, force constants and local modes, in VASP, in the small cell (80 atoms): 5,376 s on 16 vCPUs (AMD EPYC).", "HSE06 relaxation and displacements, in VASP, in the small cell (80 atoms): 5,375 s on 32 vCPUs (Intel Xeon).", "PBEsol relaxation and displacements, in VASP, in the small cell (80 atoms): 450 s on 16 vCPUs (AMD EPYC).", "RPBE relaxation and displacements, in VASP, in the small cell (80 atoms): 384 s on 16 vCPUs (AMD EPYC).", "r²SCAN single point at another spin, in VASP, in the small cell (80 atoms): 222 s on 16 vCPUs (Intel Xeon)."]}